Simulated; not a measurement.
{"subject": "Diffusion of F as an interstitial along the Σ9 (221)[1-10] symmetric tilt boundary of NiAl (CsCl type)", "series": ["Interstitials diffusing along the Σ9 (221)[1-10] symmetric tilt boundary of NiAl (CsCl type), in which the moving element changes", "Diffusion of F as an interstitial along grain boundaries of NiAl (CsCl type), in which the boundary changes"], "method": "Plane-wave PAW r²SCAN, at a cutoff of 570 eV, with no spin–orbit coupling, zero-point energy, tunnelling or entropy. The periodic cell has 168 sites and one defect, 8.6 Å from its images. Its size is fixed, as are the atoms at its second boundary, 13.9 Å away. The perfect crystal's cell has 128 sites, and meshes that are about as dense. A learned potential proposed the defect's forms and the hops between them, some of several atoms at once, within about 4.5 Å of the boundary. An optimiser of ours then relaxed on r²SCAN's forces the forms that might be lowest, and the forms and saddles of the lowest routes, aiming at 0.03 eV/Å, on 5 k-points and with a Gaussian smearing of 0.25 eV. Those runs had no spin. Hops in which atoms pass from site to site in a ring round the cell, or that take an antisite about half its width from the rest of the defect, were left out. Each relaxed hop was traced from end to end, in steps that move no atom by more than about 1 Å, so a short one may have no points but its ends and its top. No frequencies were calculated. Each energy is a single point on 30 k-points, with a search for lower electronic states, extrapolated from a smearing of 0.15 eV. There the program solves a few k-points and interpolates to the rest, and the search's trials take a coarser mesh. The other methods are such single points on r²SCAN's deciding structures, on 30 k-points, scaled to their own volume of NiAl: PBEsol (510 eV, lengths × 0.9993) and RPBE (510 eV, lengths × 1.0186). Lengths, charges and moments are r²SCAN's. A route is a chain of hops that carries F on without end, at least partly along the named direction, and its migration barrier is its highest point over that defect's lowest form. Each migration barrier counts from the lowest state in its own cell, so where the boundary binds the mover it can have a higher one than the crystal and still carry more.", "known_errors": "In random cases without a gap, a second search, twice as hard and on another potential, changed the easiest direction's value by 0.03 eV on average (2% of the mean value), and by over 0.1 eV in 4 of 32, and the other direction's by 0.02 eV on average (1% of the mean value), and by over 0.1 eV in 3 of 32. In tests, mostly of metals' grain boundaries, a new search in a cell of about twice the area changed the easiest direction's value by 0.15 eV on average (8% of the mean value), and by over 0.1 eV in 7 of 12, and the other direction's by 0.13 eV on average (6% of the mean value), and by over 0.1 eV in 3 of 11. One ordered boundary or interface at 0 K isn't a real one, which is more disordered and has many routes.", "lab_check": "Too few measurements could be compared to pass or fail our migration barriers in conducting compounds. The mean error of r²SCAN was 1.56 eV for 3 loosely measured activation energies of guests in films of TiN (205% of their size, with all of ours too high). Such measurements disagree widely, and a film may have open gaps between its grains.", "clean_boundary": {"method": "r²SCAN", "crystal": "CsCl type", "sigma": 9, "disorientation_deg": 38.94, "energy_J_m2": 1.198, "excess_volume_A": 0.5, "roomiest_hole_radius_A": 2.11, "roomiest_hole_radius_in_the_bulk_A": 1.6, "repeat_in_coincidence_cells": 1, "found_by": "A search of 5,180 trials on interatomic potentials, ranked by the learned PET-MAD, varied the grains' slide, the boundary's number of atoms and its repeat, at the crystal's composition. r²SCAN relaxed the lowest candidates, and this is the lowest of those that ended soundly, or the simplest that ties with it. Another form lies within 3% of its energy."}, "in_the_perfect_crystal": [{"defect": "F as an interstitial", "searched": {"PET-MAD": {"starts": 23, "forms": 2, "paths": 85}, "r²SCAN": {"forms": 1, "paths": 7, "further_tops_looked_at": 5}}, "forms": [{"form": "A", "F": {"neighbours_A": {"Al": [1.77, 1.77], "Ni": [2.11, 2.12]}, "next_atom_beyond_those_A": 2.57, "Voronoi_volume_A3": 9.3}, "over_the_lowest_form_eV": {"r²SCAN": 0.0}}], "main_hops": [{"hop": 1, "between_forms": ["A", "A"], "atoms_that_move_A": [["F", 0.85]], "F_at_the_top": {"neighbours_A": {"Al": [1.76, 1.76]}, "next_atom_beyond_those_A": 2.09, "Voronoi_volume_A3": 9.3, "Bader_charge_e": -1.03}, "top_over_its_two_ends_eV": {"r²SCAN": [0.01, 0.01]}, "top_over_the_lowest_form_eV": {"r²SCAN": 0.01}}, {"hop": 2, "between_forms": ["A", "A"], "atoms_that_move_A": [["F", 2.21]], "F_at_the_top": {"neighbours_A": {"Al": [1.79, 2.18, 2.18], "Ni": [1.98, 1.98]}, "next_atom_beyond_those_A": 2.65, "Voronoi_volume_A3": 9.2, "Bader_charge_e": -1.02}, "top_over_its_two_ends_eV": {"r²SCAN": [0.34, 0.34]}, "top_over_the_lowest_form_eV": {"r²SCAN": 0.34}}], "lowest_route_in_any_direction": {"hops_in_a_repeat": 3, "repeat_A": 2.86, "highest_hop": 2, "migration_barrier_eV": {"r²SCAN": 0.34, "PBEsol": 0.24, "RPBE": 0.3}}}], "at_the_boundary": [{"defect": "F as an interstitial", "searched": {"PET-MAD": {"starts": 125, "forms": 17, "paths": 278}, "r²SCAN": {"forms": 8, "paths": 12, "further_tops_looked_at": 6}}, "forms": [{"form": "A", "F": {"height_A": 0.25, "neighbours_A": {"Al": [1.82, 1.9]}, "next_atom_beyond_those_A": 2.35, "Voronoi_volume_A3": 11.7, "Bader_charge_e": -1.03}, "over_the_lowest_form_eV": {"r²SCAN": 0.0}}, {"form": "B", "F": {"height_A": 0.67, "neighbours_A": {"Al": [1.88, 1.95, 2.17]}, "next_atom_beyond_those_A": 2.49, "Voronoi_volume_A3": 11.0, "Bader_charge_e": -1.06}, "over_the_lowest_form_eV": {"r²SCAN": 0.09}}, {"form": "C", "F": {"height_A": 1.55, "neighbours_A": {"Al": [1.9, 1.96, 1.97]}, "next_atom_beyond_those_A": 2.55, "Voronoi_volume_A3": 10.1}, "over_the_lowest_form_eV": {"r²SCAN": 0.78}}, {"form": "D", "F": {"height_A": 3.65, "neighbours_A": {"Al": [1.77, 1.78]}, "next_atom_beyond_those_A": 2.23, "Voronoi_volume_A3": 9.8}, "over_the_lowest_form_eV": {"r²SCAN": 1.64}}, {"form": "E", "F": {"height_A": 2.93, "neighbours_A": {"Al": [1.83, 1.88], "Ni": [1.99, 2.16]}, "next_atom_beyond_those_A": 2.61, "Voronoi_volume_A3": 9.5}, "over_the_lowest_form_eV": {"r²SCAN": 1.95}}, {"form": "F", "F": {"height_A": 2.94, "neighbours_A": {"Al": [1.83, 1.88], "Ni": [1.99, 2.16]}, "next_atom_beyond_those_A": 2.61, "Voronoi_volume_A3": 9.5}, "over_the_lowest_form_eV": {"r²SCAN": 1.95}}, {"form": "G", "F": {"height_A": 4.23, "neighbours_A": {"Al": [1.79, 1.81]}, "next_atom_beyond_those_A": 2.09, "Voronoi_volume_A3": 9.5}, "over_the_lowest_form_eV": {"r²SCAN": 2.0}}], "main_hops": [{"hop": 1, "between_forms": ["A", "A"], "atoms_that_move_A": [["F", 0.84]], "F_at_the_top": {"height_A": 0.28, "neighbours_A": {"Al": [1.82]}, "next_atom_beyond_those_A": 2.27, "Voronoi_volume_A3": 11.4, "Bader_charge_e": -1.03}, "top_over_its_two_ends_eV": {"r²SCAN": [0.08, 0.08]}, "top_over_the_lowest_form_eV": {"r²SCAN": 0.08}}, {"hop": 2, "between_forms": ["A", "A"], "atoms_that_move_A": [["F", 4.89]], "F_at_the_top": {"height_A": 0.37, "neighbours_A": {"Al": [1.85, 2.02], "Ni": [2.12]}, "next_atom_beyond_those_A": 2.35, "Voronoi_volume_A3": 10.7, "Bader_charge_e": -1.07}, "top_over_its_two_ends_eV": {"r²SCAN": [0.67, 0.67]}, "top_over_the_lowest_form_eV": {"r²SCAN": 0.67}}, {"hop": 3, "between_forms": ["E", "D"], "atoms_that_move_A": [["F", 1.91]], "F_at_the_top": {"height_A": 2.92, "neighbours_A": {"Al": [1.81, 2.12, 2.28], "Ni": [1.97, 2.06]}, "next_atom_beyond_those_A": 2.51, "Voronoi_volume_A3": 9.3}, "top_over_its_two_ends_eV": {"r²SCAN": [0.09, 0.4]}, "top_over_the_lowest_form_eV": {"r²SCAN": 2.04}}, {"hop": 4, "between_forms": ["G", "C"], "atoms_that_move_A": [["F", 2.95]], "F_at_the_top": {"height_A": 3.53, "neighbours_A": {"Al": [1.78, 2.05], "Ni": [2.05, 2.06]}, "next_atom_beyond_those_A": 2.43, "Voronoi_volume_A3": 9.8}, "top_over_its_two_ends_eV": {"r²SCAN": [0.17, 1.39]}, "top_over_the_lowest_form_eV": {"r²SCAN": 2.17}}, {"hop": 5, "between_forms": ["G", "D"], "atoms_that_move_A": [["F", 1.72]], "F_at_the_top": {"height_A": 4.06, "neighbours_A": {"Al": [1.8, 2.15, 2.24], "Ni": [2.02, 2.04]}, "next_atom_beyond_those_A": 2.8, "Voronoi_volume_A3": 9.5}, "top_over_its_two_ends_eV": {"r²SCAN": [0.23, 0.59]}, "top_over_the_lowest_form_eV": {"r²SCAN": 2.22}}, {"hop": 6, "between_forms": ["F", "A"], "atoms_that_move_A": [["F", 3.3]], "F_at_the_top": {"height_A": 1.86, "neighbours_A": {"Al": [1.74, 2.38], "Ni": [2.07, 2.09, 2.29]}, "next_atom_beyond_those_A": 2.51, "Voronoi_volume_A3": 10.1, "Bader_charge_e": -0.95}, "top_over_its_two_ends_eV": {"r²SCAN": [0.35, 2.3]}, "top_over_the_lowest_form_eV": {"r²SCAN": 2.3}}], "lowest_route_along_[1-10]": {"hops_in_a_repeat": 2, "repeat_A": {"[1-10]": 4.05, "[11-4]": 0.0}, "highest_hop": 2, "migration_barrier_eV": {"r²SCAN": 0.67, "PBEsol": 0.64, "RPBE": 0.66}}, "lowest_route_along_[11-4]": {"hops_in_a_repeat": 6, "repeat_A": {"[1-10]": 2.02, "[11-4]": 6.08}, "highest_hop": 6, "migration_barrier_eV": {"r²SCAN": 2.3, "PBEsol": 2.33, "RPBE": 2.16}}}], "result": {"in the perfect crystal": {"migration_barrier_eV": {"r²SCAN": 0.34, "PBEsol": 0.24, "RPBE": 0.3}}, "along [1-10]": {"migration_barrier_eV": {"r²SCAN": 0.67, "PBEsol": 0.64, "RPBE": 0.66}}, "along [11-4]": {"migration_barrier_eV": {"r²SCAN": 2.3, "PBEsol": 2.33, "RPBE": 2.16}}, "segregation_energy_eV_negative_if_bound": {"r²SCAN": -2.26, "PBEsol": -2.25, "RPBE": -2.12}, "easiest_top_over_the_lowest_state_in_the_perfect_crystal_eV": {"r²SCAN": -1.59, "PBEsol": -1.61, "RPBE": -1.46}, "easiest_direction_less_the_perfect_crystal_eV": {"r²SCAN": 0.33, "PBEsol": 0.41, "RPBE": 0.35}, "agreement": "The methods agree on the sign. In r²SCAN, PBEsol and RPBE the migration barrier is higher along the boundary. They span 0.08 eV, or 20% of the largest.", "with_the_segregation_energy_counted": {"about": "That difference plus the segregation energy is the change in the activation energy of the flux that this defect carries, while it's dilute and in equilibrium with the perfect crystal. A strongly bound one soon fills its sites, and then gains less. Another defect may carry more.", "easiest_direction_less_the_perfect_crystal_eV": {"r²SCAN": -1.93, "PBEsol": -1.85, "RPBE": -1.76}, "agreement": "The methods agree on the sign. In r²SCAN, PBEsol and RPBE that flux has a lower activation energy along the boundary. They span 0.17 eV, or 9% of the largest."}, "log10_rates": {"about": "The common logarithm of (kT/h) exp(−E/kT), per second, with that migration barrier as E. The prefactor is assumed, and entropies and correlation are left out, so it may be off by a few powers of ten. It's for a defect that is already there.", "at_100_C": {"easiest direction": {"r²SCAN": 3.8, "PBEsol": 4.2, "RPBE": 4.0, "spread": 0.4}, "perfect crystal": {"r²SCAN": 8.3, "PBEsol": 9.6, "RPBE": 8.8, "spread": 1.3}}, "at_400_C": {"easiest direction": {"r²SCAN": 8.1, "PBEsol": 8.4, "RPBE": 8.2, "spread": 0.3}, "perfect crystal": {"r²SCAN": 10.6, "PBEsol": 11.4, "RPBE": 10.9, "spread": 0.8}}}}, "structures": {"of": "F as an interstitial, at the boundary, relaxed in r²SCAN", "cell_A": [[6.075, 6.075, 0.0], [-6.075, 6.075, 0.0], [0.0, 0.0, 27.7289]], "boundary_at_z_A": 13.86, "symbols": "Al Ni Ni Ni Ni Al Al Al Ni Ni Ni Ni Al Al Al Ni Ni Ni Ni Al Al Al Ni Al Ni Al Ni Al Ni Al Ni Al Ni Al Ni Al Ni Al Ni Al Ni Al Ni Ni Al Al Al Ni Ni Al Ni Al Ni Al Ni Al Ni Al Ni Al Ni Al Ni Al Ni Al Ni Al Ni Al Al Ni Al Ni Al Ni Al Ni Al Ni Al Ni Al Ni Al Ni Al Ni Al Ni Al Ni Ni Al Al Al Ni Ni Al Ni Al Ni Al Ni Al Ni Al Ni Al Ni Al Ni Al Ni Al Ni Al Ni Al Al Ni Al Ni Al Ni Al Ni Al Ni Al Ni Al Ni Al Ni Al Ni Al Ni Al Ni Ni Al Al Al Ni Ni Al Ni Al Ni Al Ni Al Ni Al Ni Al Ni Al Ni Al Ni Al Ni Al Ni Al F", "lowest_form_A": [[2.02, 10.37, 0.31], [2.02, 8.18, 1.28], [-0.0, 6.52, 1.34], [-0.0, 10.44, 26.16], [2.02, 12.04, 26.34], [-0.0, 8.34, 27.45], [2.02, 6.4, 27.49], [4.05, 4.29, 0.31], [4.05, 2.11, 1.28], [2.02, 0.44, 1.34], [2.02, 4.37, 26.16], [4.05, 5.97, 26.34], [2.02, 2.27, 27.45], [4.05, 0.33, 27.49], [6.08, 10.37, 0.31], [6.08, 8.18, 1.28], [4.05, 6.52, 1.34], [4.05, 10.44, 26.16], [6.08, 12.04, 26.34], [4.05, 8.34, 27.45], [6.08, 6.4, 27.49], [0.0, 11.65, 2.27], [2.02, 10.27, 2.73], [-0.0, 8.81, 2.74], [2.02, 7.66, 3.65], [-0.0, 6.25, 4.0], [0.0, 10.88, 4.52], [2.02, 9.59, 5.03], [-0.01, 8.24, 5.42], [2.02, 6.87, 5.95], [2.02, 11.61, 6.39], [-0.0, 10.26, 6.89], [2.02, 8.9, 7.39], [-0.01, 7.56, 7.82], [2.01, 6.21, 8.36], [2.02, 10.93, 8.77], [0.0, 9.64, 9.26], [2.01, 8.19, 9.77], [-0.03, 6.84, 10.15], [-0.01, 11.66, 10.87], [2.02, 10.2, 11.07], [0.0, 8.88, 11.57], [1.99, 7.82, 12.35], [0.0, 6.2, 12.47], [2.02, 9.93, 13.58], [-0.05, 11.8, 13.62], [0.22, 7.89, 14.25], [0.14, 10.15, 15.26], [2.07, 11.79, 15.16], [2.04, 6.57, 16.18], [0.04, 7.98, 16.66], [2.06, 9.43, 16.66], [0.0, 10.57, 17.6], [2.04, 11.98, 17.88], [2.04, 7.35, 18.43], [0.01, 8.64, 18.95], [2.04, 10.0, 19.32], [0.01, 11.36, 19.86], [0.01, 6.61, 20.3], [2.03, 7.98, 20.8], [0.01, 9.33, 21.3], [2.03, 10.67, 21.72], [-0.0, 12.02, 22.25], [0.0, 7.29, 22.67], [2.02, 8.61, 23.18], [0.0, 10.03, 23.66], [2.03, 11.38, 24.03], [2.02, 6.57, 24.75], [0.0, 8.04, 24.97], [2.03, 9.35, 25.52], [2.02, 5.58, 2.28], [4.05, 4.2, 2.73], [2.02, 2.74, 2.74], [4.05, 1.58, 3.64], [2.02, 0.18, 3.99], [2.02, 4.81, 4.52], [4.04, 3.52, 5.01], [2.02, 2.16, 5.42], [4.04, 0.79, 5.92], [4.04, 5.53, 6.39], [2.01, 4.18, 6.9], [4.04, 2.83, 7.34], [2.02, 1.49, 7.82], [4.04, 0.12, 8.3], [4.04, 4.85, 8.77], [2.0, 3.55, 9.29], [4.04, 2.15, 9.66], [2.02, 0.76, 10.14], [2.01, 5.58, 10.88], [4.04, 4.09, 11.09], [1.99, 2.78, 11.63], [4.03, 1.58, 11.92], [1.99, 0.14, 12.48], [3.88, 3.92, 13.5], [2.0, 5.8, 13.66], [1.73, 1.81, 14.2], [1.99, 3.99, 15.15], [4.06, 5.61, 15.23], [4.07, 0.49, 16.16], [2.04, 1.89, 16.61], [4.06, 3.37, 16.71], [2.02, 4.5, 17.53], [4.06, 5.9, 17.91], [4.06, 1.28, 18.41], [2.03, 2.56, 18.91], [4.06, 3.92, 19.34], [2.03, 5.28, 19.84], [2.03, 0.54, 20.28], [4.06, 1.9, 20.8], [2.03, 3.25, 21.27], [4.05, 4.59, 21.73], [2.03, 5.94, 22.24], [2.03, 1.22, 22.66], [4.05, 2.53, 23.18], [2.03, 3.95, 23.65], [4.05, 5.3, 24.04], [4.05, 0.49, 24.75], [2.02, 1.96, 24.97], [4.05, 3.27, 25.52], [4.05, 11.65, 2.27], [6.07, 10.27, 2.73], [4.05, 8.81, 2.74], [6.07, 7.66, 3.65], [4.05, 6.26, 4.0], [4.04, 10.87, 4.52], [6.07, 9.59, 5.03], [4.04, 8.23, 5.43], [6.07, 6.87, 5.94], [6.06, 11.61, 6.4], [4.04, 10.24, 6.89], [6.06, 8.89, 7.39], [4.04, 7.55, 7.82], [6.07, 6.21, 8.34], [6.06, 10.93, 8.78], [4.04, 9.59, 9.28], [6.06, 8.19, 9.77], [4.04, 6.83, 10.14], [4.04, 11.61, 10.81], [6.05, 10.18, 11.08], [4.02, 8.87, 11.63], [6.02, 7.79, 12.33], [4.01, 6.21, 12.45], [6.05, 9.93, 13.56], [4.03, 11.81, 13.57], [4.06, 7.87, 14.19], [4.04, 10.08, 15.16], [6.07, 11.75, 15.2], [6.08, 6.55, 16.17], [4.07, 7.95, 16.62], [6.07, 9.42, 16.61], [4.07, 10.57, 17.55], [6.08, 11.98, 17.89], [6.08, 7.34, 18.41], [4.06, 8.64, 18.92], [6.08, 9.99, 19.32], [4.06, 11.36, 19.84], [4.05, 6.62, 20.3], [6.08, 7.97, 20.79], [4.05, 9.33, 21.28], [6.08, 10.66, 21.72], [4.05, 12.02, 22.24], [4.05, 7.3, 22.67], [6.08, 8.61, 23.18], [4.05, 10.03, 23.65], [6.08, 11.38, 24.03], [6.08, 6.57, 24.75], [4.05, 8.04, 24.97], [6.08, 9.34, 25.52], [4.47, 2.31, 14.12]], "top_of_the_easiest_route_A": [[2.02, 10.37, 0.31], [2.02, 8.18, 1.28], [0.0, 6.52, 1.34], [0.0, 10.44, 26.16], [2.02, 12.04, 26.34], [0.0, 8.34, 27.45], [2.02, 6.4, 27.49], [4.05, 4.29, 0.31], [4.05, 2.11, 1.28], [2.02, 0.44, 1.34], [2.02, 4.37, 26.16], [4.05, 5.97, 26.34], [2.02, 2.27, 27.45], [4.05, 0.33, 27.49], [6.08, 10.37, 0.31], [6.08, 8.18, 1.28], [4.05, 6.52, 1.34], [4.05, 10.44, 26.16], [6.08, 12.04, 26.34], [4.05, 8.34, 27.45], [6.08, 6.4, 27.49], [-0.0, 11.65, 2.27], [2.02, 10.27, 2.73], [0.0, 8.8, 2.74], [2.02, 7.64, 3.65], [-0.0, 6.24, 3.99], [0.0, 10.86, 4.51], [2.02, 9.57, 5.01], [0.0, 8.22, 5.42], [2.02, 6.85, 5.94], [2.02, 11.6, 6.37], [-0.0, 10.24, 6.88], [2.02, 8.88, 7.37], [0.0, 7.54, 7.83], [2.02, 6.19, 8.36], [2.02, 10.9, 8.74], [0.0, 9.61, 9.26], [2.02, 8.18, 9.74], [0.0, 6.81, 10.16], [-0.01, 11.64, 10.88], [2.02, 10.21, 11.05], [0.04, 8.87, 11.56], [2.02, 7.81, 12.27], [0.02, 6.14, 12.48], [2.02, 9.92, 13.55], [0.04, 11.92, 13.65], [-0.02, 7.9, 14.15], [0.01, 10.07, 15.14], [2.02, 11.66, 15.3], [2.02, 6.58, 16.2], [0.01, 7.97, 16.61], [2.02, 9.42, 16.65], [0.01, 10.59, 17.53], [2.02, 12.0, 17.9], [2.02, 7.36, 18.43], [-0.0, 8.66, 18.91], [2.02, 10.01, 19.32], [-0.0, 11.37, 19.83], [-0.01, 6.64, 20.29], [2.02, 7.99, 20.8], [-0.01, 9.34, 21.27], [2.02, 10.67, 21.72], [-0.0, 12.03, 22.24], [-0.01, 7.31, 22.67], [2.02, 8.62, 23.18], [-0.0, 10.03, 23.65], [2.02, 11.38, 24.03], [2.02, 6.58, 24.76], [-0.01, 8.04, 24.97], [2.02, 9.35, 25.52], [2.02, 5.57, 2.27], [4.05, 4.2, 2.73], [2.02, 2.73, 2.74], [4.05, 1.57, 3.64], [2.02, 0.18, 3.99], [2.02, 4.79, 4.52], [4.05, 3.5, 5.02], [2.02, 2.15, 5.42], [4.05, 0.78, 5.93], [4.05, 5.52, 6.39], [2.02, 4.17, 6.9], [4.05, 2.81, 7.38], [2.02, 1.48, 7.8], [4.05, 0.11, 8.33], [4.04, 4.84, 8.76], [2.02, 3.52, 9.29], [4.05, 2.1, 9.74], [2.02, 0.71, 10.08], [2.02, 5.55, 10.9], [4.05, 4.08, 11.05], [2.02, 2.68, 11.57], [4.15, 1.7, 12.25], [2.02, 0.18, 12.42], [4.3, 3.89, 13.48], [2.02, 5.91, 13.7], [2.02, 1.63, 14.27], [2.02, 4.19, 15.42], [4.07, 5.67, 15.16], [4.05, 0.54, 16.17], [2.02, 1.91, 16.61], [4.06, 3.38, 16.65], [2.02, 4.54, 17.67], [4.06, 5.92, 17.89], [4.04, 1.3, 18.42], [2.02, 2.57, 18.94], [4.05, 3.94, 19.33], [2.02, 5.31, 19.89], [2.02, 0.55, 20.31], [4.04, 1.91, 20.8], [2.02, 3.26, 21.3], [4.05, 4.6, 21.72], [2.02, 5.96, 22.26], [2.02, 1.22, 22.68], [4.04, 2.54, 23.18], [2.02, 3.96, 23.66], [4.05, 5.32, 24.03], [4.04, 0.5, 24.75], [2.02, 1.97, 24.97], [4.05, 3.28, 25.52], [4.05, 11.64, 2.27], [6.07, 10.27, 2.73], [4.05, 8.8, 2.74], [6.07, 7.65, 3.64], [4.05, 6.24, 3.99], [4.04, 10.86, 4.51], [6.07, 9.58, 5.02], [4.05, 8.22, 5.42], [6.07, 6.86, 5.93], [6.07, 11.6, 6.39], [4.05, 10.24, 6.88], [6.07, 8.88, 7.38], [4.04, 7.54, 7.83], [6.07, 6.19, 8.33], [6.08, 10.92, 8.76], [4.05, 9.61, 9.26], [6.06, 8.17, 9.74], [4.04, 6.81, 10.16], [4.05, 11.64, 10.88], [6.07, 10.16, 11.05], [4.01, 8.87, 11.56], [5.97, 7.78, 12.25], [4.02, 6.14, 12.48], [5.82, 9.96, 13.48], [4.0, 11.92, 13.65], [4.07, 7.9, 14.15], [4.03, 10.07, 15.14], [6.05, 11.75, 15.16], [6.06, 6.61, 16.17], [4.04, 7.97, 16.61], [6.06, 9.45, 16.65], [4.04, 10.59, 17.52], [6.06, 12.0, 17.89], [6.08, 7.37, 18.42], [4.05, 8.66, 18.91], [6.07, 10.01, 19.33], [4.05, 11.37, 19.83], [4.06, 6.64, 20.29], [6.08, 7.99, 20.8], [4.05, 9.34, 21.27], [6.07, 10.68, 21.72], [4.05, 12.03, 22.24], [4.05, 7.31, 22.67], [6.08, 8.62, 23.18], [4.05, 10.03, 23.65], [6.07, 11.39, 24.03], [6.08, 6.58, 24.75], [4.05, 8.04, 24.97], [6.07, 9.35, 25.52], [2.02, 3.31, 13.49]]}, "run_times": ["search for forms and paths on the learned potential PET-MAD (169 atoms): 5,565 s on 16 vCPUs (AMD EPYC).", "r²SCAN relaxations of forms, paths and saddles in the DFT code, 11 runs (169 atoms): 2 to 168 s each on one H100.", "force constants on the learned potential PET-MAD, from which DFT's optimiser starts, 9 runs (169 atoms): 41 to 261 s each on 8 vCPUs (AMD EPYC, Intel Xeon).", "search for forms and paths on the learned potential PET-MAD, 16 runs (129 to 169 atoms): 3 to 1,215 s each on 8 vCPUs (AMD EPYC, Intel Xeon).", "r²SCAN single point, with a search for lower electronic states, in the DFT code, 14 runs (168 to 169 atoms): 52 to 66 s each on one H100.", "PBEsol stresses of the perfect crystal, for its lattice, in the DFT code (2 atoms): 5 s on 16 vCPUs (AMD EPYC).", "PBEsol single point, with a search for lower electronic states, in the DFT code, 4 runs (168 to 169 atoms): 24 to 29 s each on one H100.", "RPBE stresses of the perfect crystal, for its lattice, in the DFT code (2 atoms): 7 s on 16 vCPUs (AMD EPYC).", "RPBE single point, with a search for lower electronic states, in the DFT code, 4 runs (168 to 169 atoms): 26 to 32 s each on one H100.", "r²SCAN relaxations of forms, paths and saddles in the DFT code, 13 runs (129 atoms): 95 to 2,914 s each on 8 vCPUs (AMD EPYC, Intel Xeon).", "r²SCAN single point, with a search for lower electronic states, in the DFT code, 4 runs (128 to 129 atoms): 307 to 982 s each on 16 vCPUs (AMD EPYC, Intel Xeon).", "PBEsol single point, with a search for lower electronic states, in the DFT code, 2 runs (129 atoms): 100 to 114 s each on 16 vCPUs (AMD EPYC, Intel Xeon).", "RPBE single point, with a search for lower electronic states, in the DFT code, 2 runs (129 atoms): 134 to 221 s each on 16 vCPUs (Intel Xeon).", "PBEsol single point, with a search for lower electronic states, in the DFT code (128 atoms): 19 s on one H200.", "RPBE single point, with a search for lower electronic states, in the DFT code (128 atoms): 20 s on one H200."]}